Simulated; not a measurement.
{"material": "Pm-3m YPt₃(100) on C2/m Y₂Si₂O₇(110)", "family": "metals on semiconductors and insulators", "design": {"substrate": "Y2Si2O7", "film": "YPt3", "fit": 1}, "method": "One abrupt interface between two stoichiometric slabs in vacuum, at 0 K, with the film strained to the substrate. Indices are on the axes of each space group's standard setting. Each crystal was relaxed beforehand in r²SCAN+rVV10 in VASP. The learned potential PET-MAD ranked its faces and endings, and with D3 chose the arrangement, and but for magnetic metals and some other magnets set the film's thinning and inner displacements and each slab's far face, which DFT holds as they are. r²SCAN+rVV10 in our DFT code (PAW, 480 eV, dipole correction) relaxed up to 6 Å on each side of the interface, and the same atoms of each slab alone, for up to three pairs of endings. The values are those of the pair with the highest work of separation less the cost of its two cuts, which is the potential's less what the bare slabs gain in DFT. Band edges are those of the unstrained bulk crystals in HSE06, plus any spin–orbit shift from r²SCAN in VASP, lined up by the atoms' potentials in each slab's middle, and followed to the interface along any field there.", "check_against_measurements": {"summary": "The barriers were compared with published measurements on 249 pairs, whatever face was measured and with a pair's two barriers related by its measured gap, and were 0.45 eV off for electrons and 0.53 for holes (root mean square), with the largest misses on wide gaps. Their differences between two substrates under one metal beat predicting none, though for electrons only narrowly without the gaps of over 5 eV, but those between two metals on one substrate didn't: they were 0.44 eV off against 0.38, though 70% of those measured at 0.2 eV or more had the right sign. The works were compared with those of 62 pairs, mostly from liquid drops on ceramics or glass and then raised by 28% (the median by which the solid metals' calculated surface energies exceed their liquids' measured surface tensions), and were 0.76 J/m² too high on average, most of all on nitrides, SiC and diamond, and their differences were worse than predicting none (1.04 against 0.54 J/m²). The dipole is unchecked. Where two metals' barriers were calculated to differ by 0.65 eV or more, the measured difference was typically a third of that, so a ranking of metals is the calculation's, and may not hold in real contacts. The 25 electron barriers that were calculated at 0.6 eV or less, with 1.5 eV or more for holes, were 0.5 eV too low on average. About a fifth of the library was added after this comparison: most of its magnets, ordered alloys and semimetals, every crystal of over 24 atoms, and those with Pr, Nd or a noble gas. Eleven electron barriers with those metals, seven of them Cr's, were then 0.77 eV off, or 0.43 without Cr on BN, which was 2.2 eV too low. Three more were stopped unfinished.", "properties": {"electron barrier": {"bar": "missed, with an error in a change of substrate of 0.63 eV, against a bar of 0.40 and 1.31 for predicting no change", "least_change_taken_as_resolved": "0.65 eV"}, "hole barrier": {"bar": "missed, with an error in a change of substrate of 0.80 eV, against a bar of 0.40 and 1.71 for predicting no change", "least_change_taken_as_resolved": "0.8 eV"}}, "failed": {"a barrier's change between two metals on one substrate": "an error of 0.44 eV, against a bar of 0.40 and 0.38 for predicting no change", "work of separation": "an error in a change of 1.04 J/m², against a bar of 0.45 and 0.54 for predicting no change"}}, "known_limit": "Against measurements of liquid metals on crystals with a gap, this method's works of separation did worse than predicting no change. They are those of ideal, clean faces, and can be many times the measured ones, above all on diamond, SiC and nitrides.", "warnings": ["Nothing tests how far the two crystals would react in time, or whether this interface could be grown. Other faces, endings or oxygen contents can give very different values."], "caution": "Some of these results are doubtful; see the notes after them.", "substrate": {"formula": "Y2Si2O7", "space_group": "C2/m", "lattice_lengths_A": [6.876, 8.965, 4.718], "face": "(110)", "cells_in_the_ending": 1, "outer_planes_before_relaxing": "O₂, Y at 0.4 Å, Si at 0.9 Å, O at 1.6 Å", "on_the_relaxed_bare_face": "each element's outermost atom lies at a depth of 0.0 Å for O, 0.6 Å for Y and 0.9 Å for Si", "hse06_gap_eV": 6.62, "r2scan_rvv10_gap_without_spin_orbit_coupling_eV": 5.37, "spin_orbit_coupling_included": true, "bare_ionisation_energy_eV": 7.84, "bare_electron_affinity_eV": 1.22}, "film": {"formula": "YPt3", "space_group": "Pm-3m", "lattice_lengths_A": [4.088, 4.088, 4.088], "face": "(100)", "cells_in_the_ending": 1, "outer_planes_before_relaxing": "YPt, Pt₂ at 2.0 Å", "on_the_relaxed_bare_face": "each element's outermost atom lies at a depth of 0.0 Å for Y and 0.2 Å for Pt", "note": "The lattice lengths are the unstrained crystal's, and the bare levels the strained film's.", "bare_work_function_eV": 3.86}, "fit": "6 cells of YPt₃(100) on 4 of Y₂Si₂O₇(110), with [01-2] along [001], in 105.8 Å² and 248 atoms; the film is strained by +4.9% and +0.6% in the plane and −2.7% along its normal", "values": {"electron_barrier_eV": 2.08, "hole_barrier_eV": 4.53, "work_of_separation_J_per_m2": 1.28, "shortest_distance_across_A": 2.3, "interface_dipole_eV": 0.55}, "standard_errors": {}, "definitions": {"electron_barrier_eV": "The substrate's conduction edge less the Fermi level.", "hole_barrier_eV": "The Fermi level less the substrate's valence edge.", "work_of_separation_J_per_m2": "The energy to part the interface into two relaxed slabs, with the film still strained.", "shortest_distance_across_A": "The shortest distance between an atom of the substrate and one of the film.", "interface_dipole_eV": "How far joining raises the film's levels against the substrate's, from where a common vacuum level puts them."}, "search": ["the learned potential PET-MAD, with D3's dispersion, relaxed 32 placings of 2 pairs of endings, and has a work of separation of 1.45 J/m² for this one", "Y₂Si₂O₇ ends, before relaxing and in one cell of its face, in O₂, Y at 0.4 Å, Si at 0.9 Å, O at 1.6 Å", "YPt₃ ends, before relaxing and in one cell of its face, in YPt, Pt₂ at 2.0 Å"], "other_endings": ["in the same DFT with YPt₃ ending in Pt₂, YPt at 2.0 Å, which ranks 0.19 J/m² behind: electron barrier 3.26 eV, hole barrier 3.36 eV, dipole +0.84 eV and work of separation 1.09 J/m², with a bare work function of 5.32 eV for YPt₃ and Pt–O nearest across (its joined cell's furthest atom, of O, moved 0.84 Å)"], "bonding": "shortest distance across 2.30 Å (Y–O, the film's atom first); contacts within 1.17 times their covalent radii and 0.7 Å of both atoms' shortest: Y–O 7.6 per nm² at 2.30–2.48 Å, Pt–Y 3.8 per nm² at 2.86–3.27 Å, Y–Si 0.9 per nm² at 2.99 Å", "structure": {"cell_A": [[-9.435, 0.0, 0.0], [-3.319, -11.211, 0.0], [0.0, 0.0, 46.08]], "symbols": "O O Y Si O O O Si Y O O O O Y Si O O O Si Y O O O O Y Si O O O Si Y O O O O Y Si O O O Si Y O O O O Y Si O O O Si Y O O O O Y Si O O O Si Y O O O O Y Si O O O Si Y O O O O Y Si O O O Si Y O O O O Y Si O O O Si Y O O O O Y Si O O O Si Y O O O O Y Si O O O Si Y O O O O Y Si O O O Si Y O O O O Y Si O O O Si Y O O O O Y Si O O O Si Y O O O O Y Si O O O Si Y O O O O Y Si O O O Si Y O O Pt Pt Y Pt Pt Pt Y Pt Pt Pt Y Pt Pt Pt Y Pt Pt Pt Y Pt Pt Pt Y Pt Pt Pt Y Pt Pt Pt Y Pt Pt Pt Y Pt Pt Pt Y Pt Pt Pt Y Pt Pt Pt Y Pt Pt Pt Y Pt Pt Pt Y Pt Pt Pt Y Pt Pt Pt Y Pt Pt Pt Y Pt Pt Pt Y Pt", "substrate_atoms": 176, "positions_from_the_learned_potential_A": [[-5.9, -5.2, 7.08], [-9.13, -2.88, 6.82], [-7.6, -1.48, 7.43], [-5.24, -3.9, 7.76], [-6.37, -2.92, 8.49], [-4.28, -4.42, 9.02], [-8.29, -1.08, 9.43], [-8.47, -5.49, 10.14], [-6.84, -2.51, 10.63], [-5.69, -0.57, 10.93], [-7.56, -4.59, 11.14], [-5.4, -3.24, 12.28], [-7.99, -1.59, 12.31], [-6.12, -5.32, 12.71], [-4.47, -2.24, 13.18], [-5.4, -1.1, 13.89], [-8.48, -3.13, 14.36], [-6.84, -5.15, 14.82], [-7.76, -4.01, 15.53], [-6.12, -0.93, 16.01], [-4.24, -4.66, 16.4], [-6.84, -3.01, 16.43], [-4.7, -1.68, 17.67], [-7.29, -0.03, 17.7], [-5.42, -3.76, 18.09], [-8.49, -0.68, 18.57], [-8.72, -5.14, 19.28], [-7.78, -1.56, 19.74], [-6.14, -3.59, 20.21], [-7.06, -2.44, 20.92], [-4.72, -4.97, 21.39], [-8.26, -3.1, 21.79], [-6.14, -1.45, 21.82], [-8.71, -0.1, 23.03], [-5.83, -4.19, 23.29], [-4.72, -2.2, 23.49], [-7.1, -4.89, 24.03], [-7.93, -3.72, 24.81], [-7.19, -0.07, 25.14], [-5.34, -1.77, 25.7], [-6.31, -0.62, 26.4], [-8.8, -3.22, 26.81], [-7.42, -1.32, 27.4], [-5.56, -5.1, 27.11], [-10.62, -5.2, 7.08], [-4.41, -2.88, 6.82], [-2.88, -1.48, 7.43], [-9.95, -3.9, 7.76], [-1.65, -2.92, 8.49], [-9.0, -4.42, 9.02], [-3.58, -1.08, 9.43], [-3.76, -5.49, 10.14], [-2.13, -2.51, 10.63], [-0.98, -0.57, 10.93], [-2.84, -4.59, 11.14], [-10.11, -3.24, 12.28], [-3.27, -1.59, 12.31], [-10.83, -5.32, 12.71], [-9.19, -2.24, 13.18], [-0.68, -1.1, 13.89], [-3.76, -3.13, 14.36], [-2.12, -5.15, 14.82], [-3.04, -4.01, 15.53], [-1.4, -0.93, 16.01], [-8.96, -4.66, 16.4], [-2.12, -3.01, 16.43], [-9.41, -1.68, 17.67], [-2.57, -0.03, 17.7], [-10.13, -3.76, 18.09], [-3.77, -0.68, 18.57], [-4.0, -5.14, 19.28], [-3.06, -1.56, 19.74], [-1.42, -3.59, 20.21], [-2.34, -2.44, 20.92], [-9.44, -4.97, 21.39], [-3.54, -3.1, 21.79], [-1.42, -1.45, 21.82], [-3.99, -0.13, 23.05], [-10.61, -4.0, 23.11], [-9.38, -2.19, 23.46], [-2.37, -4.78, 23.88], [-3.3, -3.74, 24.75], [-2.53, -0.12, 25.21], [-0.61, -1.91, 25.59], [-1.65, -0.88, 26.35], [-4.22, -3.35, 26.75], [-2.62, -1.84, 27.25], [-9.72, -5.19, 26.95], [-5.2, -10.81, 7.08], [-8.43, -8.48, 6.82], [-6.9, -7.09, 7.43], [-4.54, -9.51, 7.76], [-5.67, -8.53, 8.49], [-3.58, -10.03, 9.02], [-7.6, -6.68, 9.43], [-7.77, -11.1, 10.14], [-6.15, -8.12, 10.63], [-5.0, -6.18, 10.93], [-6.86, -10.19, 11.14], [-4.7, -8.85, 12.28], [-7.29, -7.19, 12.31], [-5.42, -10.92, 12.71], [-3.77, -7.85, 13.18], [-4.7, -6.7, 13.89], [-7.78, -8.73, 14.36], [-6.14, -10.76, 14.82], [-7.06, -9.61, 15.53], [-5.42, -6.54, 16.01], [-3.54, -10.27, 16.4], [-6.14, -8.61, 16.43], [-4.0, -7.29, 17.67], [-6.59, -5.63, 17.7], [-4.72, -9.36, 18.09], [-7.79, -6.29, 18.57], [-8.02, -10.75, 19.28], [-7.08, -7.17, 19.74], [-5.44, -9.19, 20.21], [-6.36, -8.05, 20.92], [-4.02, -10.58, 21.39], [-7.56, -8.7, 21.79], [-5.44, -7.05, 21.82], [-8.03, -5.71, 22.98], [-5.13, -9.73, 23.18], [-3.96, -7.74, 23.41], [-6.38, -10.37, 23.98], [-7.23, -9.16, 24.65], [-6.59, -6.16, 25.03], [-4.1, -6.87, 25.45], [-5.45, -6.44, 26.2], [-7.73, -8.67, 26.74], [-5.61, -7.85, 27.09], [-4.04, -11.0, 27.14], [-9.92, -10.81, 7.08], [-3.71, -8.48, 6.82], [-2.18, -7.09, 7.43], [-9.25, -9.51, 7.76], [-10.39, -8.53, 8.49], [-8.3, -10.03, 9.02], [-2.88, -6.68, 9.43], [-12.49, -11.1, 10.14], [-10.86, -8.12, 10.63], [-9.71, -6.18, 10.93], [-11.58, -10.19, 11.14], [-9.41, -8.85, 12.28], [-2.57, -7.19, 12.31], [-10.13, -10.92, 12.71], [-8.49, -7.85, 13.18], [-9.41, -6.7, 13.89], [-3.06, -8.73, 14.36], [-10.85, -10.76, 14.82], [-11.78, -9.61, 15.53], [-10.13, -6.54, 16.01], [-8.26, -10.27, 16.4], [-10.85, -8.61, 16.43], [-8.72, -7.29, 17.67], [-1.87, -5.63, 17.7], [-9.44, -9.36, 18.09], [-3.07, -6.29, 18.57], [-3.3, -10.75, 19.28], [-2.36, -7.17, 19.74], [-10.16, -9.19, 20.21], [-11.08, -8.05, 20.92], [-8.74, -10.58, 21.39], [-2.84, -8.7, 21.79], [-10.16, -7.05, 21.82], [-3.24, -5.69, 22.86], [-9.89, -9.68, 23.14], [-8.7, -7.79, 23.45], [-11.12, -10.33, 23.97], [-12.03, -9.17, 24.68], [-11.02, -5.92, 24.75], [-9.14, -7.47, 25.62], [-10.29, -6.43, 26.1], [-3.31, -8.78, 26.73], [-11.26, -7.2, 27.12], [-8.83, -10.58, 27.1], [-10.42, -10.88, 39.26], [-4.24, -0.6, 39.25], [-8.57, -9.94, 37.38], [-6.09, -1.54, 37.36], [-10.42, -10.88, 35.38], [-4.24, -0.6, 35.38], [-8.64, -9.95, 33.43], [-6.08, -1.56, 33.44], [-10.51, -10.93, 31.36], [-4.39, -0.65, 31.44], [-8.73, -10.17, 29.41], [-5.91, -1.96, 29.32], [-1.36, -1.54, 39.26], [-7.94, -2.47, 39.25], [-8.95, -0.6, 37.38], [-9.79, -3.4, 37.36], [-1.37, -1.54, 35.38], [-7.94, -2.47, 35.38], [-8.93, -0.61, 33.46], [-9.77, -3.41, 33.42], [-1.17, -1.5, 31.4], [-7.79, -2.44, 31.4], [-8.94, -0.48, 29.06], [-9.51, -3.33, 29.59], [-5.06, -3.4, 39.26], [-2.2, -4.34, 39.25], [-3.22, -2.47, 37.38], [-4.05, -5.27, 37.36], [-5.07, -3.4, 35.38], [-2.2, -4.34, 35.38], [-3.17, -2.47, 33.38], [-4.05, -5.24, 33.4], [-5.04, -3.42, 31.38], [-2.04, -4.33, 31.38], [-2.95, -2.3, 29.46], [-3.86, -5.12, 29.55], [-8.76, -5.27, 39.26], [-5.9, -6.21, 39.25], [-6.91, -4.34, 37.38], [-7.75, -7.14, 37.36], [-8.76, -5.27, 35.38], [-5.9, -6.21, 35.38], [-6.92, -4.34, 33.4], [-7.77, -7.14, 33.45], [-8.71, -5.34, 31.34], [-5.91, -6.21, 31.42], [-6.73, -4.67, 29.26], [-7.93, -7.37, 29.46], [-3.02, -7.14, 39.26], [-9.6, -8.07, 39.25], [-10.61, -6.2, 37.38], [-11.45, -9.01, 37.36], [-3.03, -7.14, 35.38], [-9.6, -8.07, 35.38], [-10.61, -6.21, 33.39], [-11.47, -9.0, 33.44], [-3.03, -7.09, 31.33], [-9.73, -8.1, 31.38], [-10.55, -6.12, 29.06], [-11.64, -9.01, 29.52], [-6.72, -9.01, 39.26], [-3.86, -9.94, 39.25], [-4.88, -8.07, 37.38], [-5.71, -10.88, 37.36], [-6.73, -9.01, 35.38], [-3.86, -9.94, 35.38], [-4.87, -8.07, 33.41], [-5.71, -10.87, 33.41], [-6.89, -8.94, 31.51], [-3.81, -9.94, 31.46], [-5.14, -8.04, 29.45], [-5.8, -10.76, 29.88]], "relaxed_positions_A": [[-5.9, -5.2, 7.08], [-9.13, -2.88, 6.82], [-7.6, -1.48, 7.43], [-5.24, -3.9, 7.76], [-6.37, -2.92, 8.49], [-4.28, -4.42, 9.02], [-8.29, -1.08, 9.43], [-8.47, -5.49, 10.14], [-6.84, -2.51, 10.63], [-5.69, -0.57, 10.93], [-7.56, -4.59, 11.14], [-5.4, -3.24, 12.28], [-7.99, -1.59, 12.31], [-6.12, -5.32, 12.71], [-4.47, -2.24, 13.18], [-5.4, -1.1, 13.89], [-8.48, -3.13, 14.36], [-6.84, -5.15, 14.82], [-7.76, -4.01, 15.53], [-6.12, -0.93, 16.01], [-4.24, -4.66, 16.4], [-6.84, -3.01, 16.43], [-4.7, -1.68, 17.67], [-7.29, -0.03, 17.7], [-5.42, -3.76, 18.09], [-8.49, -0.68, 18.57], [-8.72, -5.14, 19.28], [-7.78, -1.56, 19.74], [-6.14, -3.59, 20.21], [-7.06, -2.44, 20.92], [-4.72, -4.97, 21.39], [-8.26, -3.1, 21.79], [-6.14, -1.45, 21.82], [-8.71, -0.1, 23.01], [-5.82, -4.18, 23.26], [-4.7, -2.2, 23.51], [-7.09, -4.89, 24.0], [-7.93, -3.73, 24.79], [-7.18, -0.12, 25.09], [-5.31, -1.79, 25.7], [-6.29, -0.64, 26.37], [-8.76, -3.24, 26.84], [-7.38, -1.33, 27.39], [-5.64, -5.09, 27.06], [-10.62, -5.2, 7.08], [-4.41, -2.88, 6.82], [-2.88, -1.48, 7.43], [-9.95, -3.9, 7.76], [-1.65, -2.92, 8.49], [-9.0, -4.42, 9.02], [-3.58, -1.08, 9.43], [-3.76, -5.49, 10.14], [-2.13, -2.51, 10.63], [-0.98, -0.57, 10.93], [-2.84, -4.59, 11.14], [-10.11, -3.24, 12.28], [-3.27, -1.59, 12.31], [-10.83, -5.32, 12.71], [-9.19, -2.24, 13.18], [-0.68, -1.1, 13.89], [-3.76, -3.13, 14.36], [-2.12, -5.15, 14.82], [-3.04, -4.01, 15.53], [-1.4, -0.93, 16.01], [-8.96, -4.66, 16.4], [-2.12, -3.01, 16.43], [-9.41, -1.68, 17.67], [-2.57, -0.03, 17.7], [-10.13, -3.76, 18.09], [-3.77, -0.68, 18.57], [-4.0, -5.14, 19.28], [-3.06, -1.56, 19.74], [-1.42, -3.59, 20.21], [-2.34, -2.44, 20.92], [-9.44, -4.97, 21.39], [-3.54, -3.1, 21.79], [-1.42, -1.45, 21.82], [-3.99, -0.12, 23.02], [-10.6, -4.0, 23.09], [-9.37, -2.2, 23.48], [-2.36, -4.79, 23.86], [-3.29, -3.75, 24.72], [-2.51, -0.17, 25.16], [-0.59, -1.94, 25.6], [-1.64, -0.9, 26.33], [-4.19, -3.41, 26.76], [-2.62, -1.85, 27.23], [-9.78, -5.16, 26.93], [-5.2, -10.81, 7.08], [-8.43, -8.48, 6.82], [-6.9, -7.09, 7.43], [-4.54, -9.51, 7.76], [-5.67, -8.53, 8.49], [-3.58, -10.03, 9.02], [-7.6, -6.68, 9.43], [-7.77, -11.1, 10.14], [-6.15, -8.12, 10.63], [-5.0, -6.18, 10.93], [-6.86, -10.19, 11.14], [-4.7, -8.85, 12.28], [-7.29, -7.19, 12.31], [-5.42, -10.92, 12.71], [-3.77, -7.85, 13.18], [-4.7, -6.7, 13.89], [-7.78, -8.73, 14.36], [-6.14, -10.76, 14.82], [-7.06, -9.61, 15.53], [-5.42, -6.54, 16.01], [-3.54, -10.27, 16.4], [-6.14, -8.61, 16.43], [-4.0, -7.29, 17.67], [-6.59, -5.63, 17.7], [-4.72, -9.36, 18.09], [-7.79, -6.29, 18.57], [-8.02, -10.75, 19.28], [-7.08, -7.17, 19.74], [-5.44, -9.19, 20.21], [-6.36, -8.05, 20.92], [-4.02, -10.58, 21.39], [-7.56, -8.7, 21.79], [-5.44, -7.05, 21.82], [-8.02, -5.7, 22.95], [-5.13, -9.72, 23.17], [-3.96, -7.74, 23.43], [-6.38, -10.38, 23.97], [-7.23, -9.18, 24.65], [-6.58, -6.18, 24.96], [-4.08, -6.84, 25.45], [-5.47, -6.44, 26.17], [-7.73, -8.65, 26.76], [-5.62, -7.84, 27.06], [-4.04, -11.01, 27.12], [-9.92, -10.81, 7.08], [-3.71, -8.48, 6.82], [-2.18, -7.09, 7.43], [-9.25, -9.51, 7.76], [-10.39, -8.53, 8.49], [-8.3, -10.03, 9.02], [-2.88, -6.68, 9.43], [-12.49, -11.1, 10.14], [-10.86, -8.12, 10.63], [-9.71, -6.18, 10.93], [-11.58, -10.19, 11.14], [-9.41, -8.85, 12.28], [-2.57, -7.19, 12.31], [-10.13, -10.92, 12.71], [-8.49, -7.85, 13.18], [-9.41, -6.7, 13.89], [-3.06, -8.73, 14.36], [-10.85, -10.76, 14.82], [-11.78, -9.61, 15.53], [-10.13, -6.54, 16.01], [-8.26, -10.27, 16.4], [-10.85, -8.61, 16.43], [-8.72, -7.29, 17.67], [-1.87, -5.63, 17.7], [-9.44, -9.36, 18.09], [-3.07, -6.29, 18.57], [-3.3, -10.75, 19.28], [-2.36, -7.17, 19.74], [-10.16, -9.19, 20.21], [-11.08, -8.05, 20.92], [-8.74, -10.58, 21.39], [-2.84, -8.7, 21.79], [-10.16, -7.05, 21.82], [-3.24, -5.7, 22.83], [-9.89, -9.68, 23.12], [-8.69, -7.78, 23.46], [-11.12, -10.34, 23.96], [-12.02, -9.18, 24.69], [-11.01, -5.95, 24.71], [-9.12, -7.44, 25.6], [-10.29, -6.42, 26.08], [-3.31, -8.79, 26.75], [-11.25, -7.22, 27.09], [-8.83, -10.59, 27.07], [-10.43, -10.87, 39.2], [-4.25, -0.59, 39.19], [-8.59, -9.93, 37.32], [-6.1, -1.52, 37.29], [-10.44, -10.87, 35.32], [-4.25, -0.59, 35.32], [-8.65, -9.94, 33.38], [-6.1, -1.55, 33.4], [-10.51, -10.92, 31.35], [-4.45, -0.65, 31.39], [-8.76, -10.18, 29.4], [-5.98, -1.97, 29.24], [-1.38, -1.53, 39.2], [-7.95, -2.46, 39.19], [-8.96, -0.59, 37.32], [-9.8, -3.39, 37.29], [-1.38, -1.53, 35.32], [-7.95, -2.46, 35.32], [-8.94, -0.6, 33.4], [-9.77, -3.4, 33.35], [-1.18, -1.49, 31.36], [-7.8, -2.43, 31.38], [-8.96, -0.47, 29.05], [-9.51, -3.33, 29.59], [-5.07, -3.39, 39.2], [-2.21, -4.33, 39.19], [-3.23, -2.46, 37.32], [-4.06, -5.26, 37.29], [-5.08, -3.39, 35.32], [-2.21, -4.33, 35.32], [-3.2, -2.46, 33.32], [-4.06, -5.22, 33.34], [-5.07, -3.41, 31.31], [-2.06, -4.33, 31.34], [-2.99, -2.29, 29.46], [-3.88, -5.12, 29.52], [-8.77, -5.26, 39.2], [-5.91, -6.19, 39.19], [-6.93, -4.33, 37.32], [-7.76, -7.13, 37.29], [-8.78, -5.26, 35.32], [-5.91, -6.19, 35.32], [-6.94, -4.33, 33.34], [-7.79, -7.13, 33.39], [-8.72, -5.36, 31.29], [-5.92, -6.2, 31.4], [-6.74, -4.69, 29.24], [-7.94, -7.37, 29.42], [-3.04, -7.13, 39.2], [-9.61, -8.06, 39.19], [-10.62, -6.19, 37.32], [-11.46, -9.0, 37.29], [-3.04, -7.13, 35.32], [-9.61, -8.06, 35.32], [-10.63, -6.19, 33.34], [-11.47, -8.98, 33.39], [-3.04, -7.08, 31.3], [-9.72, -8.08, 31.35], [-10.59, -6.13, 29.04], [-11.63, -9.0, 29.5], [-6.73, -9.0, 39.2], [-3.87, -9.93, 39.19], [-4.89, -8.06, 37.32], [-5.72, -10.87, 37.29], [-6.74, -9.0, 35.32], [-3.87, -9.93, 35.32], [-4.88, -8.06, 33.34], [-5.72, -10.86, 33.32], [-6.93, -8.94, 31.45], [-3.79, -9.93, 31.42], [-5.11, -8.04, 29.47], [-5.8, -10.78, 29.93]], "largest_force_eV_per_A": 0.052}, "notes_on_the_results": {"warnings": ["The joined cell has rearranged, moving an atom of O in Y₂Si₂O₇ by 1.4 Å, and another search could end elsewhere."]}, "run_times": ["structure search with the learned potential PET-MAD and D3 (248 atoms): 632 s on 16 vCPUs (AMD EPYC).", "r²SCAN+rVV10 potentials and edges of a bulk crystal in our DFT code (11 atoms): 6 s on 16 vCPUs (AMD EPYC).", "HSE06 band edges of a bulk crystal in our DFT code (11 atoms): 8 s on 16 vCPUs (AMD EPYC).", "r²SCAN+rVV10 relaxation of a slab in our DFT code, 5 runs (72 to 248 atoms): 69 to 869 s each on 16 vCPUs (AMD EPYC).", "r²SCAN+rVV10 single point of a slab in our DFT code, 2 runs (248 atoms): 347 to 385 s each on 60 vCPUs (AMD EPYC, Intel Xeon).", "r²SCAN+rVV10 single point of a slab in our DFT code, 3 runs (72 to 176 atoms): 45 to 721 s each on 16 vCPUs (AMD EPYC, Intel Xeon)."]}